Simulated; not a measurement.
{"material": "Fm-3m SrF₂(111) on P6₃/mmc Sc₂O₂S(0001)", "family": "junctions of semiconductors and insulators", "design": {"substrate": "Sc2O2S", "film": "SrF2", "fit": 1}, "method": "One abrupt interface between two stoichiometric slabs in vacuum, at 0 K, with the film strained to the substrate. Indices are on the axes of each space group's standard setting. Each crystal was relaxed beforehand in r²SCAN+rVV10 in VASP. The learned potential PET-MAD ranked its faces and endings, and with D3 chose the arrangement, and but for magnetic metals and some other magnets set the film's thinning and inner displacements and each slab's far face, which DFT holds as they are. r²SCAN+rVV10 in our DFT code (PAW, 480 eV, dipole correction) relaxed up to 6 Å on each side of the interface, and the same atoms of each slab alone, for up to three pairs of endings. The values are those of the pair with the highest work of separation less the cost of its two cuts, which is the potential's less what the bare slabs gain in DFT. Band edges are those of the unstrained bulk crystals in HSE06, plus any spin–orbit shift from r²SCAN in VASP, lined up by the atoms' potentials in each slab's middle, and followed to the interface along any field there.", "check_against_measurements": {"summary": "The valence offsets were compared with published measurements on 103 pairs, whatever face was measured, and the conduction offsets on 40, many of them derived from measured gaps. They were 0.91 and 0.93 eV off (root mean square). Half of the valence offsets were within 0.38 eV, but 19 missed by over 1 eV, and the worst by 3.9 eV. Sorted afterwards, those with a face that is said to be made neutral by a partly filled plane, or with a warning of a field, did no better than predicting no change, and those with a gap of over 6 eV were about 1.2 eV off. The work and the dipole are unchecked. About a fifth of the library was added after this comparison: most of its magnets, ordered alloys and semimetals, every crystal of over 24 atoms, and those with Pr, Nd or a noble gas.", "properties": {"valence offset": {"bar": "missed, with a mean error in a change of 0.92 eV, against a bar of 0.35 and 1.76 for predicting no change", "least_change_taken_as_resolved": "0.95 eV"}, "conduction offset": {"bar": "missed, with a mean error in a change of 0.70 eV, against a bar of 0.35 and 1.42 for predicting no change", "least_change_taken_as_resolved": "0.95 eV"}}}, "known_limit": "Our DFT code often warns that a k-mesh, which is shifted off Γ, lacks the crystal's symmetry. For 107 bulk crystals with that warning, the HSE06 gaps were within 0.1 eV of VASP's. Its effect on the slabs is untested.", "warnings": ["Nothing tests how far the two crystals would react in time, or whether this interface could be grown. Other faces, endings or oxygen contents can give very different values."], "caution": "Some of these results are doubtful; see the notes after them.", "substrate": {"formula": "Sc2O2S", "space_group": "P6_3/mmc", "lattice_lengths_A": [3.527, 3.527, 12.538], "face": "(0001)", "cells_in_the_ending": 1, "outer_planes_before_relaxing": "O, Sc at 0.5 Å, S at 2.3 Å", "on_the_relaxed_bare_face": "each element's outermost atom lies at a depth of 0.0 Å for O, 0.6 Å for Sc and 2.4 Å for S", "hse06_gap_eV": 3.24, "r2scan_rvv10_gap_without_spin_orbit_coupling_eV": 2.39, "spin_orbit_coupling_included": false, "bare_ionisation_energy_eV": 6.01, "bare_electron_affinity_eV": 2.77}, "film": {"formula": "SrF2", "space_group": "Fm-3m", "lattice_lengths_A": [5.774, 5.774, 5.774], "face": "(111)", "cells_in_the_ending": 1, "outer_planes_before_relaxing": "F, Sr at 0.8 Å, F at 1.7 Å", "on_the_relaxed_bare_face": "each element's outermost atom lies at a depth of 0.0 Å for F and 0.8 Å for Sr", "note": "The lattice lengths are the unstrained crystal's, and the bare levels the strained film's.", "hse06_gap_eV": 9.07, "r2scan_rvv10_gap_without_spin_orbit_coupling_eV": 7.5, "spin_orbit_coupling_included": true, "bare_ionisation_energy_eV": 9.48, "bare_electron_affinity_eV": 0.41}, "fit": "3 cells of SrF₂(111) on 4 of Sc₂O₂S(0001), with [11-2] along [11-20], in 43.1 Å² and 114 atoms; the film is strained by −0.2% and −0.2% in the plane and +0.3% along its normal", "values": {"valence_offset_eV": -4.4, "conduction_offset_eV": 1.43, "work_of_separation_J_per_m2": 0.49, "shortest_distance_across_A": 2.06, "interface_dipole_eV": -0.93, "alignment": "straddling (type I), with the lower conduction edge in Sc₂O₂S and the higher valence edge in Sc₂O₂S"}, "standard_errors": {}, "definitions": {"valence_offset_eV": "The film's valence edge less the substrate's.", "conduction_offset_eV": "The film's conduction edge less the substrate's.", "work_of_separation_J_per_m2": "The energy to part the interface into two relaxed slabs, with the film still strained.", "shortest_distance_across_A": "The shortest distance between an atom of the substrate and one of the film.", "interface_dipole_eV": "How far joining raises the film's levels against the substrate's, from where a common vacuum level puts them."}, "search": ["the learned potential PET-MAD, with D3's dispersion, relaxed 32 placings, and has a work of separation of 0.56 J/m² for this one", "Sc₂O₂S ends, before relaxing and in one cell of its face, in O, Sc at 0.5 Å, S at 2.3 Å", "SrF₂ ends, before relaxing and in one cell of its face, in F, Sr at 0.8 Å, F at 1.7 Å"], "other_endings": [], "bonding": "shortest distance across 2.06 Å (F–Sc, the film's atom first); contacts within 1.17 times their covalent radii and 0.7 Å of both atoms' shortest: F–Sc 4.6 per nm² at 2.06–2.25 Å, Sr–O 7.0 per nm² at 2.79–3.01 Å, Sr–Sc 2.3 per nm² at 3.53 Å", "structure": {"cell_A": [[7.055, 0.0, 0.0], [-3.527, 6.11, 0.0], [0.0, 0.0, 51.2]], "symbols": "O Sc S Sc O O Sc S Sc O O Sc S Sc O O Sc S Sc O O Sc S Sc O O Sc S Sc O O Sc S Sc O O Sc S Sc O O Sc S Sc O O Sc S Sc O O Sc S Sc O O Sc S Sc O F Sr F F Sr F F Sr F F Sr F F Sr F F Sr F F Sr F F Sr F F Sr F F Sr F F Sr F F Sr F F Sr F F Sr F F Sr F F Sr F F Sr F F Sr F", "substrate_atoms": 60, "positions_from_the_learned_potential_A": [[-0.0, 2.04, 6.84], [1.76, 1.02, 7.41], [3.52, 6.11, 9.2], [1.76, 1.02, 10.98], [-0.0, 2.04, 11.5], [1.76, 1.02, 13.13], [-0.0, 2.04, 13.65], [0.0, 0.0, 15.45], [-0.0, 2.04, 17.24], [1.76, 1.02, 17.76], [-0.0, 2.04, 19.39], [1.76, 1.02, 19.9], [3.49, 6.11, 21.66], [1.8, 1.03, 23.32], [0.13, 1.97, 24.02], [-1.77, 5.09, 6.84], [-0.0, 4.07, 7.41], [5.29, 3.05, 9.2], [-0.0, 4.07, 10.98], [-1.77, 5.09, 11.5], [-0.0, 4.07, 13.13], [-1.76, 5.09, 13.65], [-1.76, 3.05, 15.45], [-1.76, 5.09, 17.24], [-0.0, 4.07, 17.76], [-1.76, 5.09, 19.39], [-0.0, 4.07, 19.92], [-1.74, 3.05, 21.74], [-0.06, 4.02, 23.62], [-2.01, 5.26, 24.05], [3.52, 2.04, 6.84], [5.29, 1.02, 7.41], [-0.0, 6.11, 9.2], [5.29, 1.02, 10.98], [3.52, 2.04, 11.5], [5.29, 1.02, 13.13], [3.53, 2.04, 13.65], [3.53, 0.0, 15.45], [3.53, 2.04, 17.24], [5.29, 1.02, 17.76], [3.53, 2.03, 19.39], [5.29, 1.02, 19.92], [0.03, 6.08, 21.72], [5.35, 0.97, 23.66], [3.62, 2.05, 24.09], [1.76, 5.09, 6.84], [3.52, 4.07, 7.41], [1.76, 3.05, 9.2], [3.52, 4.07, 10.98], [1.76, 5.09, 11.5], [3.53, 4.07, 13.13], [1.76, 5.09, 13.65], [1.76, 3.05, 15.45], [1.76, 5.09, 17.24], [3.53, 4.07, 17.76], [1.76, 5.09, 19.38], [3.52, 4.08, 19.9], [1.76, 3.06, 21.66], [3.49, 4.08, 23.4], [1.72, 4.99, 24.11], [4.58, 2.83, 44.36], [2.23, 2.83, 43.54], [3.41, 0.8, 42.7], [2.23, 2.84, 41.06], [3.4, 0.8, 40.22], [4.58, 2.84, 39.38], [3.4, 0.8, 37.71], [4.58, 2.84, 36.87], [2.23, 2.84, 36.03], [4.58, 2.83, 34.37], [2.23, 2.84, 33.53], [3.4, 0.8, 32.69], [2.23, 2.83, 31.02], [3.39, 0.79, 30.18], [4.51, 2.82, 29.32], [3.32, 0.67, 27.59], [4.56, 2.8, 26.84], [2.24, 2.88, 26.35], [1.05, 4.87, 44.36], [-1.3, 4.87, 43.54], [-0.12, 2.83, 42.7], [-1.3, 4.87, 41.06], [-0.13, 2.84, 40.22], [1.05, 4.87, 39.38], [-0.12, 2.83, 37.71], [1.05, 4.87, 36.87], [-1.3, 4.87, 36.03], [1.05, 4.87, 34.37], [-1.3, 4.87, 33.53], [-0.12, 2.84, 32.69], [-1.3, 4.87, 31.02], [-0.13, 2.83, 30.22], [1.11, 4.88, 29.35], [-0.21, 2.8, 27.83], [1.18, 4.89, 26.89], [-0.58, 3.98, 25.61], [1.05, 0.8, 44.36], [5.76, 0.8, 43.54], [3.41, 4.87, 42.7], [5.75, 0.8, 41.06], [3.4, 4.87, 40.22], [1.05, 0.8, 39.38], [3.4, 4.87, 37.71], [1.05, 0.8, 36.87], [5.76, 0.8, 36.03], [1.05, 0.8, 34.37], [5.76, 0.8, 33.53], [3.4, 4.87, 32.69], [5.75, 0.8, 31.02], [3.42, 4.88, 30.19], [1.05, 0.81, 29.32], [3.59, 4.97, 27.57], [0.96, 0.97, 26.8], [5.63, 0.86, 25.87]], "relaxed_positions_A": [[-0.0, 2.04, 6.84], [1.76, 1.02, 7.41], [3.52, 6.11, 9.2], [1.76, 1.02, 10.98], [-0.0, 2.04, 11.5], [1.76, 1.02, 13.13], [0.0, 2.04, 13.65], [0.0, 0.0, 15.45], [0.0, 2.04, 17.24], [1.76, 1.02, 17.76], [-0.0, 2.04, 19.39], [1.76, 1.02, 19.9], [3.49, 6.11, 21.66], [1.8, 1.04, 23.33], [0.13, 1.96, 24.03], [-1.77, 5.09, 6.84], [-0.0, 4.07, 7.41], [5.29, 3.05, 9.2], [-0.0, 4.07, 10.98], [-1.77, 5.09, 11.5], [0.0, 4.07, 13.13], [-1.76, 5.09, 13.65], [-1.76, 3.05, 15.45], [-1.76, 5.09, 17.24], [0.0, 4.07, 17.76], [-1.76, 5.09, 19.39], [-0.0, 4.07, 19.92], [-1.74, 3.05, 21.75], [-0.06, 4.02, 23.61], [-2.01, 5.27, 24.07], [3.52, 2.04, 6.84], [5.29, 1.02, 7.41], [-0.0, 6.11, 9.2], [5.29, 1.02, 10.98], [3.52, 2.04, 11.5], [5.29, 1.02, 13.13], [3.53, 2.04, 13.65], [3.53, 0.0, 15.45], [3.53, 2.04, 17.24], [5.29, 1.02, 17.76], [3.53, 2.03, 19.39], [5.29, 1.02, 19.92], [0.03, 6.08, 21.73], [5.35, 0.97, 23.65], [3.62, 2.06, 24.11], [1.76, 5.09, 6.84], [3.52, 4.07, 7.41], [1.76, 3.05, 9.2], [3.52, 4.07, 10.98], [1.76, 5.09, 11.5], [3.53, 4.07, 13.13], [1.76, 5.09, 13.65], [1.76, 3.05, 15.45], [1.76, 5.09, 17.24], [3.53, 4.07, 17.76], [1.76, 5.09, 19.38], [3.52, 4.08, 19.9], [1.76, 3.07, 21.67], [3.49, 4.09, 23.41], [1.72, 4.99, 24.12], [4.58, 2.83, 44.34], [2.23, 2.83, 43.51], [3.41, 0.8, 42.67], [2.23, 2.84, 41.03], [3.4, 0.8, 40.19], [4.58, 2.84, 39.35], [3.4, 0.8, 37.68], [4.58, 2.84, 36.84], [2.23, 2.84, 36.0], [4.58, 2.83, 34.34], [2.23, 2.84, 33.5], [3.4, 0.8, 32.66], [2.23, 2.83, 31.0], [3.39, 0.79, 30.13], [4.52, 2.82, 29.3], [3.32, 0.67, 27.59], [4.56, 2.81, 26.81], [2.24, 2.88, 26.39], [1.06, 4.87, 44.34], [-1.3, 4.87, 43.51], [-0.12, 2.83, 42.67], [-1.3, 4.87, 41.03], [-0.12, 2.84, 40.19], [1.05, 4.87, 39.35], [-0.12, 2.83, 37.68], [1.05, 4.87, 36.84], [-1.3, 4.87, 36.0], [1.05, 4.87, 34.34], [-1.3, 4.87, 33.5], [-0.12, 2.84, 32.66], [-1.3, 4.87, 31.0], [-0.13, 2.83, 30.19], [1.11, 4.88, 29.32], [-0.21, 2.79, 27.81], [1.18, 4.9, 26.86], [-0.59, 3.97, 25.6], [1.06, 0.8, 44.34], [5.76, 0.8, 43.51], [3.41, 4.87, 42.67], [5.76, 0.8, 41.03], [3.4, 4.87, 40.19], [1.05, 0.8, 39.35], [3.4, 4.87, 37.68], [1.05, 0.8, 36.84], [5.76, 0.8, 36.0], [1.05, 0.8, 34.34], [5.76, 0.8, 33.5], [3.4, 4.87, 32.66], [5.76, 0.8, 31.0], [3.43, 4.88, 30.15], [1.05, 0.81, 29.31], [3.59, 4.97, 27.57], [0.95, 0.97, 26.75], [5.63, 0.86, 25.88]], "largest_force_eV_per_A": 0.04}, "notes_on_the_results": {"warnings": ["The joined cell has rearranged, moving an atom of F in SrF₂ by 1.2 Å, and another search could end elsewhere."]}, "run_times": ["structure search with the learned potential PET-MAD and D3 (114 atoms): 131 s on 16 vCPUs (AMD EPYC).", "r²SCAN+rVV10 potentials and edges of a bulk crystal in our DFT code, 2 runs (3 to 10 atoms): 7 to 8 s each on 16 vCPUs (Intel Xeon).", "HSE06 band edges of a bulk crystal in our DFT code, 2 runs (3 to 10 atoms): 9 to 10 s each on 16 vCPUs (AMD EPYC, Intel Xeon).", "r²SCAN+rVV10 relaxation of a slab in our DFT code, 3 runs (54 to 114 atoms): 29 to 653 s each on 16 vCPUs (Intel Xeon).", "r²SCAN+rVV10 single point of a slab in our DFT code, 3 runs (54 to 114 atoms): 16 to 190 s each on 16 vCPUs (AMD EPYC, Intel Xeon)."]}